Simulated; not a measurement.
{"property": "segregation of a dopant, solute or vacancy to a planar fault", "host": "InSb", "host_structure": "zinc-blende", "fault": "intrinsic stacking fault on (1 1 1)", "guest": "Ga on a site of In, neutral", "series": ["Guests on sites of In at the intrinsic stacking fault on (1 1 1) in zinc-blende InSb"], "definition": "A segregation energy is that of the cell with the guest at a site, less that with it at the reference, 8.1 Å from the fault's middle. A negative one means that the fault binds the guest. The record is for this charge alone, which needn't be the stable one.", "method": "r²SCAN in VASP 6.6.1, with plane waves and PAW, in a fixed periodic cell of 120 sites, in which the faults lie 19 Å apart and the guest 16.1 Å from its images. The learned potential PET-MAD, which knows no charge, relaxed 20 starts, with the guest or its neighbours pushed off each site. r²SCAN relaxed every atom, from each ideal site, shaken and without symmetry. It took the PAW files Sb_GW, In and Ga_d, and our own optimiser moved the atoms. Any Bader charges are critic2's, on VASP's grid, and any moments are within the PAW spheres. The plane waves had a cutoff of 350 eV, with Gaussian smearing of 0.01 eV, and energies are taken to zero width. The k-mesh was 2×2×1, shifted off Γ. Each final structure was run with and without spin, unless it had closed shells and a gap of over 0.4 eV, and the lower state kept. HSE06 and PBEsol repeated the main sites as single points on r²SCAN's structures, at 350 and 350 eV. The structures were scaled by 0.996 for PBEsol, which brings the pure host to that functional's own volume. HSE06 began from r²SCAN's spin, at the one k-point (¼, ¼, ¼) and with a coarser grid for the orbitals, and its energies add r²SCAN's change from those to its own mesh and grid. There is no spin–orbit coupling, and no vibration or temperature. Neighbours are listed out to 3.47 Å, or to 1.22 times the nearest one's distance if that is more. The clean fault's and the perfect crystal's values are from smaller cells, with their own meshes and cutoffs.", "known_errors": "No segregation energy has been checked against a measurement. Wider or longer cells moved ten guests' energies by 0.003 eV (3%) on average, and at most by 0.019. A search with about three times the starts, and harder shakes, changed one of 32 cases drawn at random by over 0.01 eV: an interstitial H, by 0.08. None of those guests had a lone pair. Any checks and tests that are quoted were made in another program, our DFT code, on like cells. On 33 cases in semiconductors, the two programs' segregation energies differed on average by 0.005 eV (2%) in r²SCAN and 0.004 (2%) in HSE06, and at most by 0.04 of 1.5 eV.", "segregation_energy_on_the_site_nearest_the_fault's_middle_eV": {"r2SCAN": 0.022, "HSE06": 0.018, "PBEsol": 0.021}, "agreement": "The methods agree on the sign. They span 0.004, or 20% of their mean size.", "lowest_site_near_the_fault": {"height_ang": 4.28, "segregation_energy_eV": {"r2SCAN": 0.006, "HSE06": 0.006, "PBEsol": 0.007}}, "sites": [{"height_ang": 0.48, "segregation_energy_eV": {"r2SCAN": 0.022, "HSE06": 0.018, "PBEsol": 0.021}, "r2SCAN": {"without_the_guest": {"stacking": "hexagonal", "neighbours_ang": "3 Sb at 2.844, 1 Sb at 2.854"}, "neighbours_ang": "3 Sb at 2.697, 1 Sb at 2.715", "move_off_the_site_ang": 0.01, "bader_charge_e": 0.4, "gap_on_a_mesh_that_misses_the_band_edges_eV": 1.21}}, {"height_ang": -3.33, "segregation_energy_eV": {"r2SCAN": 0.021, "HSE06": 0.017, "PBEsol": 0.019}, "r2SCAN": {"without_the_guest": {"stacking": "hexagonal", "neighbours_ang": "3 Sb at 2.843, 1 Sb at 2.855"}, "neighbours_ang": "3 Sb at 2.699, 1 Sb at 2.715", "move_off_the_site_ang": 0.0, "bader_charge_e": 0.4, "gap_on_a_mesh_that_misses_the_band_edges_eV": 1.21}}, {"height_ang": 4.28, "segregation_energy_eV": {"r2SCAN": 0.006, "HSE06": 0.006, "PBEsol": 0.007}, "r2SCAN": {"without_the_guest": {"stacking": "cubic", "neighbours_ang": "4 Sb at 2.843"}, "neighbours_ang": "4 Sb at 2.697", "move_off_the_site_ang": 0.0, "bader_charge_e": 0.4, "gap_on_a_mesh_that_misses_the_band_edges_eV": 1.22}}, {"height_ang": -7.12, "segregation_energy_eV": {"r2SCAN": 0.004}, "r2SCAN": {"without_the_guest": {"stacking": "cubic", "neighbours_ang": "4 Sb at 2.842"}, "neighbours_ang": "4 Sb at 2.699", "move_off_the_site_ang": 0.01, "bader_charge_e": 0.4, "gap_on_a_mesh_that_misses_the_band_edges_eV": 1.23}}, {"height_ang": 8.07, "role": "the reference", "stands_at_eV": 0.0, "r2SCAN": {"without_the_guest": {"stacking": "cubic", "neighbours_ang": "4 Sb at 2.842"}, "neighbours_ang": "4 Sb at 2.698", "move_off_the_site_ang": 0.0, "bader_charge_e": 0.4, "gap_on_a_mesh_that_misses_the_band_edges_eV": 1.23}}], "change_in_the_fault's_energy_for_each_percent_of_those_sites_mJ_per_m2": {"about": "It's an estimate for dilute guests spread at random, with no segregation. One part sums the energies on the 3 atomic planes of In nearest the fault, and is uncertain by about 0.1, from the reference alone. The other is from the clean fault's energies in our DFT code under biaxial strains of ±2%, as each per cent changes the lattice by −0.069%, taken as alike along all axes.", "r2SCAN": 0.2, "its_parts": {"from_the_sites": 0.4, "from_the_lattice": -0.2}}, "relaxation_volume_at_the_reference_from_the_cell's_pressure_r2SCAN_ang3": -14.7, "clean_fault_r2SCAN": {"energy_mJ_per_m2": 34.8, "expansion_along_the_normal_ang": 0.02, "volume_for_each_site_ang3": 35.42}, "perfect_crystal_r2SCAN": {"space_group": "F-43m (216)", "unstrained_cell_to_which_the_indices_refer": {"a_ang": 6.566, "b_ang": 6.566, "c_ang": 6.566, "alpha": 90.0, "beta": 90.0, "gamma": 90.0}, "bulk_modulus_at_fixed_shape_and_sites_GPa": 43, "unstrained_gap_on_its_own_denser_mesh_eV": 0.0}, "structures_r2SCAN": {"about": "The atoms are those nearest the guest, in Å from it, with z along the fault's normal.", "cell_ang": [[13.928, -8.041, 0.0], [0.0, 16.083, 0.0], [0.0, 0.0, 18.974]], "at_a_height_of_0.48_ang": ["Ga 0.000 0.000 0.000", "Sb -2.202 -1.274 -0.893", "Sb 0.001 2.544 -0.894", "Sb 2.203 -1.274 -0.893", "Sb 0.003 -0.001 2.715", "In 2.308 3.976 0.012", "In -2.306 3.978 0.013", "In -4.599 0.004 0.013", "In 4.600 0.004 0.012", "In -2.292 -3.989 0.013", "In 0.002 2.651 -3.761", "In -2.296 -1.329 -3.761", "In 2.295 -3.990 0.012", "In 2.301 -1.329 -3.761", "In -2.295 -1.328 3.774", "In 0.002 2.653 3.773", "In 2.301 -1.329 3.772", "Sb 0.002 -0.003 -4.768"], "at_the_reference": ["Ga 0.000 0.000 0.000", "Sb -0.002 -0.002 2.697", "Sb 2.205 1.273 -0.893", "Sb 0.001 -2.546 -0.892", "Sb -2.205 1.273 -0.893", "In -2.296 1.325 -3.749", "In 2.297 1.325 -3.749", "In 0.000 -2.652 -3.749", "In 2.299 -1.329 3.748", "In -0.001 2.655 3.748", "In -2.301 -1.330 3.748", "In 2.297 3.985 0.003", "In 4.600 -0.005 0.003", "In -4.600 -0.005 0.002", "In -2.298 3.986 0.003", "In -2.303 -3.984 0.002", "In 2.303 -3.985 0.003"]}, "run_times": ["r²SCAN relaxation of the perfect crystal, in VASP (2 atoms): 174 s on 16 vCPUs (AMD EPYC).", "r²SCAN relaxation of a fault, with single points of it and of the perfect crystal, in VASP (10 atoms): 151 s on 32 vCPUs (Intel Xeon).", "a search of a guest's sites and forms on the learned potential PET-MAD (120 atoms): 84 s on 16 vCPUs (AMD EPYC).", "r²SCAN runs of the wide cell without a guest, in VASP, 2 runs (120 atoms): 467 to 1,441 s each on 32 vCPUs (AMD EPYC, Intel Xeon).", "r²SCAN relaxation and single point of a guest at one site, in VASP, 5 runs (120 atoms): 1,339 to 1,906 s each on 32 vCPUs (AMD EPYC, Intel Xeon).", "HSE06 single points on r²SCAN's structures, in VASP, 4 runs (120 atoms): 1,029 to 1,641 s each on 32 vCPUs (AMD EPYC).", "PBEsol search for the perfect crystal's volume, in VASP (2 atoms): 21 s on 16 vCPUs (Intel Xeon).", "PBEsol single points on r²SCAN's structures, in VASP, 4 runs (120 atoms): 158 to 233 s each on 32 vCPUs (AMD EPYC, Intel Xeon)."]}